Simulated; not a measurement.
{"reaction": "HfI4 + HN(CH3)2 → Hf(N(CH3)2)I3 + HI", "what": "Protolysis in the gas: the N(CH3)2 of HN(CH3)2 takes the place of I on Hf, and that leaves with its H.", "about": "One reaction of two uncharged molecules in the gas. The first is a precursor for atomic layer or chemical vapour deposition, a fragment of one or the product of its earlier exchanges, and the other a co-reactant, etchant, by-product or radical that it may meet. Such reactions run where doses overlap, and are only analogues of those on a surface. The reaction was listed by rule, so the same pair may react faster in another way, and its molecules may never have been made. Each is taken as a monomer, though some, such as BH3 and many of Al's, dimerise. Formulas show which atoms are joined, and no multiple bonds.", "method": {"program": "PySCF 2.15.1, in Gaussian basis sets with density fitting. Elements beyond Kr have scalar-relativistic core potentials, and lighter ones no relativity.", "search": "The learned potential OrbMol-v2 searched each molecule's shapes, conformers and spins. It sought the path from random guesses with the bonds half made, and by drawing the free molecules together, and followed each saddle down on both sides. Isomers of one complex are taken to interconvert freely.", "structures": "The lowest few forms of each molecule and the lowest path's saddles were relaxed in ωB97X-D3(BJ), in def2-TZVP with def2-SVP on C and H. So were that path's intermediates, and the reactants' complex and the deepest one where the potential binds them by over 34 kJ/mol, in one whole spin. That functional also gave the harmonic vibrations (by finite differences), the dipoles, the Mayer bond orders and the Hirshfeld charges, whose free atoms are spherical, spin-restricted Hartree–Fock ones.", "energies": "Single points on those structures in def2-TZVPD, with no counterpoise correction. ωB97M-V is the main method, and each molecule has the spin that is lowest in it. Open shells are unrestricted, and so is a singlet saddle, pair's complex or molecule with a partly filled d shell, where ωB97X-D3(BJ) finds that lower. Those states were tested for stability only in that functional, from which the others start. The d⁰ molecules of Cr, Ru and Os were tested too, unless a doubt says otherwise, but are taken as open shells only where all four functionals prefer that by 8 kJ/mol or more, since exact exchange favours it. Other singlet molecules are restricted and untested. r²SCAN has no exact exchange, and usually puts barriers too low. Spin–orbit coupling is left out, but for the levels of free O, OH and halogen atoms, which are from separate first-order PBE0 runs in our DFT code.", "CCSD(T)": "On restricted Hartree–Fock orbitals with a frozen core, in def2-TZVPP, plus MP2's change on going to def2-QZVPP. It isn't extrapolated to a complete basis. Transition metals' outer s and p shells, and the d shells of Ga to Br and In to I, are correlated in these valence bases with no counterpoise correction, which overbinds their saddles and complexes (by up to 26 kJ/mol, or 39%, in a few tests in MP2).", "thermal_terms": "Ideal gases at 1 bar, of rigid rotors with unscaled harmonic vibrations, each in one conformer. The entropy of modes under about 100 cm⁻¹ is damped by Grimme's formula. All the methods share these terms.", "rates": "Transition-state theory from the free reactants over each saddle, with Eckart's tunnelling. That is in series with their meeting, as hard spheres 5 Å across, and with the products' parting, by detailed balance with such a meeting (or for a single product, with its falling apart at kT/h). They're forward rates, in the limit of high pressure, with any complex in a steady state. An error of 10 kJ/mol changes one eightfold at 300 °C. The shared entropies' error can be tenfold too, and isn't in the spread."}, "known_errors": ["Against measurements on small molecules, ωB97M-V missed three of our five marks. Its reaction enthalpies are off by 7 kJ/mol on average (8%) in 27 cases with no transition metal, which passed, and by 20 (24%) in 14 with one, which missed. Its 16 rates of abstraction are off threefold on average, which passed. Its 12 other rates are off twentyfold, and their changes between like cases by 106%, which missed. The worst are its only two of transition metals: Ti(NMe2)4 with NH3 is ten million times too slow, for no known reason, and Fe(CO)4 with H2, which changes spin, 20,000 times too fast. Its 20 activation energies are off by 7 kJ/mol (42%), which missed. In that order CCSD(T), which lacks that Ti case, is off by 6%, 16%, elevenfold, eightfold and 21%. Four more cases have no calculated rate. Nearly all the rates are of silanes and germanes, and none is of Mo, W, Ru, Rh or Ir, nor of an exchange between centres, a silylation, an addition to an oxo or a transfer of O.", "In 47 random cases with a rate, most of them small, a separate search from other random starts gave one over ten times higher in 1 (2%), by 300,000 times, and over ten times lower in 2.", "DFT refines only the potential's lowest saddle for a stage, unless that fails. "], "molecules": {"HfI4": {"spin": "singlet", "reacting_bonds": ["Hf–I 2.64 Å, order 1.26"], "charges_e": ["Hf +0.39"], "dipole_D": 0.0, "symmetry_number": 12}, "HN(CH3)2": {"spin": "singlet", "reacting_bonds": ["H–N 1.01 Å, order 0.98"], "dipole_D": 1.07, "symmetry_number": 1}, "Hf(N(CH3)2)I3": {"spin": "singlet", "reacting_bonds": ["Hf–N 1.97 Å, order 1.24"], "charges_e": ["Hf +0.48"], "dipole_D": 3.38, "symmetry_number": 1}, "HI": {"spin": "singlet", "reacting_bonds": ["H–I 1.61 Å, order 0.99"], "dipole_D": 0.51, "symmetry_number": 1}}, "reaction_enthalpy_at_298_K_kJ_mol": {"ωB97M-V": 36.6, "PW6B95-D3(BJ)": 46.6, "PBE0-D3(BJ)": 45.5, "r²SCAN-D4": 41.7, "CCSD(T)": 38.4, "range": "10.0 kJ/mol, 24% of their mean size", "signs": "agree"}, "of_which_zero_point_kJ_mol": -15.4, "reaction_entropy_at_298_K_J_mol_K": 0.6, "ωB97M-V_reaction_free_energy_at_1_bar_kJ_mol": {"100 °C": 36.5, "200 °C": 36.4, "300 °C": 36.1, "400 °C": 35.7}, "paths": [{"whole_spin": "singlet", "tries": 192, "path": "The lowest found. A lower one may exist.", "stages": [{"saddle_between": "the reactants' complex and the products' complex, by descents in DFT", "imaginary_mode_cm-1": "88i", "enthalpy_over_the_free_reactants_at_298_K_kJ_mol": {"ωB97M-V": 46.4, "PW6B95-D3(BJ)": 48.1, "PBE0-D3(BJ)": 43.0, "r²SCAN-D4": 43.6, "range": "5.1 kJ/mol, 11% of their mean size", "signs": "agree"}, "of_which_zero_point_kJ_mol": -13.2, "entropy_at_298_K_J_mol_K": -148.8, "parting": ["Hf–I 3.41 Å, order 0.28", "H–N 1.85 Å, order 0.06"], "forming": ["Hf–N 2.01 Å, order 1.07", "H–I 1.66 Å, order 0.83"], "charge_on_the_first_reactants_atoms_e": -0.03, "structure_Å": "Hf 0.00 0.00 0.00; I 2.22 0.65 -1.32; I -2.95 -1.09 1.30; I 0.99 -1.18 2.19; I -1.26 2.36 0.13; C -0.69 -2.70 -1.36; H -0.42 -3.07 -0.36; H 0.09 -3.03 -2.07; H -1.65 -3.18 -1.65; N -0.81 -1.25 -1.36; H -2.24 -1.18 -0.19; C -1.18 -0.68 -2.65; H -0.44 -0.96 -3.42; H -2.18 -1.02 -2.96; H -1.20 0.42 -2.59"}], "lowest_complexes_found": [{"what": "the reactants' complex", "enthalpy_over_the_free_reactants_at_298_K_kJ_mol": {"ωB97M-V": -103.1, "PW6B95-D3(BJ)": -96.8, "PBE0-D3(BJ)": -97.6, "r²SCAN-D4": -87.8, "range": "15.3 kJ/mol, 16% of their mean size", "signs": "agree"}, "entropy_at_298_K_J_mol_K": -161.8, "parting": ["Hf–I 2.69 Å, order 1.13", "H–N 1.02 Å, order 0.94"], "forming": ["Hf–N 2.42 Å, order 0.39", "H–I 3.24 Å, order 0.00"], "charge_on_the_first_reactants_atoms_e": -0.19}]}], "rates": {"°C": [100, 200, 300, 400], "log10_rate_constant_cm3_per_molecule_and_s": {"ωB97M-V": [-20.8, -19.3, -18.3, -17.6], "PW6B95-D3(BJ)": [-21.0, -19.5, -18.5, -17.7], "PBE0-D3(BJ)": [-20.3, -18.9, -18.0, -17.3], "r²SCAN-D4": [-20.4, -19.0, -18.1, -17.4], "range": [0.7, 0.6, 0.5, 0.4]}, "ωB97M-V_log10_chance_per_collision": [-11.3, -9.9, -9.0, -8.3], "ωB97M-V_limited_at_300_°C_by": "a saddle", "ωB97M-V_tunnelling_factor_at_the_highest_saddle": [1.0, 1.0, 1.0, 1.0]}, "run_times": ["search over shapes, conformers and spins, with the learned potential OrbMol-v2, 4 runs (2 to 13 atoms): 7 to 36 s each on 4 vCPUs (AMD EPYC, Intel Xeon).", "ωB97X-D3(BJ) relaxations and vibrations, and single points in four functionals, in PySCF, 2 runs (5 to 13 atoms): 308 to 1,381 s each on 8 vCPUs (AMD EPYC).", "ωB97X-D3(BJ) relaxations and vibrations, and single points in four functionals, in PySCF, 2 runs (2 to 10 atoms): 11 to 95 s each on 4 vCPUs (AMD EPYC).", "search for a reaction's path, with the learned potential OrbMol-v2, 2 runs (15 atoms): 308 to 517 s each on 16 vCPUs (AMD EPYC).", "ωB97X-D3(BJ) saddle search and vibrations, and single points in four functionals, in PySCF (15 atoms): 4,501 s on 16 vCPUs (Intel Xeon).", "ωB97X-D3(BJ) relaxation of a complex, its vibrations, and single points in four functionals, in PySCF (15 atoms): 1,403 s on 16 vCPUs (AMD EPYC).", "CCSD(T) in a triple-zeta basis, and MP2 in that and a quadruple-zeta one, in PySCF (5 atoms): 1,367 s on 16 vCPUs (AMD EPYC).", "CCSD(T) in a triple-zeta basis, and MP2 in that and a quadruple-zeta one, in PySCF, 2 runs (2 to 10 atoms): 5 to 91 s each on 4 vCPUs (AMD EPYC).", "CCSD(T) in a triple-zeta basis, and MP2 in that and a quadruple-zeta one, in PySCF (13 atoms): 6,460 s on 32 vCPUs (AMD EPYC)."]}